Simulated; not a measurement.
{"material": "P4₂/mnm CoF₂(100) on I4₁/a HfGeO₄(001)", "family": "junctions of semiconductors and insulators", "design": {"substrate": "HfGeO4", "film": "CoF2", "fit": 1}, "method": "One abrupt interface between two stoichiometric slabs in vacuum, at 0 K, with the film strained to the substrate. Indices are on the axes of each space group's standard setting. Each crystal was relaxed beforehand in r²SCAN+rVV10 in VASP. The learned potential PET-MAD ranked its faces and endings, and with D3 chose the arrangement, and but for magnetic metals and some other magnets set the film's thinning and inner displacements and each slab's far face, which DFT holds as they are. r²SCAN+rVV10 in our DFT code (PAW, 480 eV, dipole correction) relaxed up to 6 Å on each side of the interface, and the same atoms of each slab alone, for up to three pairs of endings. The values are those of the pair with the highest work of separation less the cost of its two cuts, which is the potential's less what the bare slabs gain in DFT. Band edges are those of the unstrained bulk crystals in HSE06, plus any spin–orbit shift from r²SCAN in VASP, lined up by the atoms' potentials in each slab's middle, and followed to the interface along any field there.", "check_against_measurements": {"summary": "The valence offsets were compared with published measurements on 103 pairs, whatever face was measured, and the conduction offsets on 40, many of them derived from measured gaps. They were 0.91 and 0.93 eV off (root mean square). Half of the valence offsets were within 0.38 eV, but 19 missed by over 1 eV, and the worst by 3.9 eV. Sorted afterwards, those with a face that is said to be made neutral by a partly filled plane, or with a warning of a field, did no better than predicting no change, and those with a gap of over 6 eV were about 1.2 eV off. The work and the dipole are unchecked. About a fifth of the library was added after this comparison: most of its magnets, ordered alloys and semimetals, every crystal of over 24 atoms, and those with Pr, Nd or a noble gas.", "properties": {"valence offset": {"bar": "missed, with a mean error in a change of 0.92 eV, against a bar of 0.35 and 1.76 for predicting no change", "least_change_taken_as_resolved": "0.95 eV"}, "conduction offset": {"bar": "missed, with a mean error in a change of 0.70 eV, against a bar of 0.35 and 1.42 for predicting no change", "least_change_taken_as_resolved": "0.95 eV"}}}, "known_limit": "Our DFT code often warns that a k-mesh, which is shifted off Γ, lacks the crystal's symmetry. For 107 bulk crystals with that warning, the HSE06 gaps were within 0.1 eV of VASP's. Its effect on the slabs is untested.", "warnings": ["HSE06 can miss a magnet's gap by over 1 eV. It makes those of iron(III)'s and chromium(III)'s oxides too wide, and those of manganese(II)'s compounds too narrow.", "Nothing tests how far the two crystals would react in time, or whether this interface could be grown. Other faces, endings or oxygen contents can give very different values."], "caution": "Some of these results are doubtful; see the notes after them.", "substrate": {"formula": "HfGeO4", "space_group": "I4_1/a", "lattice_lengths_A": [4.846, 4.846, 10.453], "face": "(001)", "cells_in_the_ending": 1, "outer_planes_before_relaxing": "O₂, HfGe at 0.9 Å, O₂ at 1.7 Å, O₂ at 2.6 Å", "on_the_relaxed_bare_face": "each element's outermost atom lies at a depth of 0.0 Å for O, 0.7 Å for Ge and 1.0 Å for Hf", "hse06_gap_eV": 6.24, "r2scan_rvv10_gap_without_spin_orbit_coupling_eV": 5.04, "spin_orbit_coupling_included": true, "bare_ionisation_energy_eV": 8.93, "bare_electron_affinity_eV": 2.69}, "film": {"formula": "CoF2", "space_group": "P4_2/mnm", "lattice_lengths_A": [4.632, 4.632, 3.179], "face": "(100)", "cells_in_the_ending": 1, "outer_planes_before_relaxing": "F, Co at 0.9 Å, F at 1.8 Å, F at 2.3 Å", "on_the_relaxed_bare_face": "each element's outermost atom lies at a depth of 0.0 Å for F and 1.0 Å for Co", "space_group_note": "The group is that without the spins. The cell was relaxed in a magnetic order of lower symmetry.", "note": "The lattice lengths are the unstrained crystal's, and the bare levels the strained film's.", "hse06_gap_eV": 4.97, "r2scan_rvv10_gap_without_spin_orbit_coupling_eV": 1.71, "spin_orbit_coupling_included": false, "bare_ionisation_energy_eV": 8.07, "bare_electron_affinity_eV": 3.1}, "fit": "3 cells of CoF₂(100) on 2 of HfGeO₄(001), with [010] along [100], in 47.0 Å² and 156 atoms; the film is strained by +4.6% and +1.6% in the plane and −4.8% along its normal", "values": {"valence_offset_eV": 1.56, "conduction_offset_eV": 0.29, "work_of_separation_J_per_m2": 1.4, "shortest_distance_across_A": 1.98, "interface_dipole_eV": 0.7, "alignment": "staggered (type II), with the lower conduction edge in HfGeO₄ and the higher valence edge in CoF₂"}, "standard_errors": {}, "definitions": {"valence_offset_eV": "The film's valence edge less the substrate's.", "conduction_offset_eV": "The film's conduction edge less the substrate's.", "work_of_separation_J_per_m2": "The energy to part the interface into two relaxed slabs, with the film still strained.", "shortest_distance_across_A": "The shortest distance between an atom of the substrate and one of the film.", "interface_dipole_eV": "How far joining raises the film's levels against the substrate's, from where a common vacuum level puts them."}, "search": ["the learned potential PET-MAD, with D3's dispersion, relaxed 32 placings, and has a work of separation of 1.30 J/m² for this one", "HfGeO₄ ends, before relaxing and in one cell of its face, in O₂, HfGe at 0.9 Å, O₂ at 1.7 Å, O₂ at 2.6 Å", "CoF₂ ends, before relaxing and in one cell of its face, in F, Co at 0.9 Å, F at 1.8 Å, F at 2.3 Å", "the potential has no spin, and was given Zn in place of Co"], "other_endings": [], "bonding": "shortest distance across 1.98 Å (Co–O, the film's atom first); contacts within 1.17 times their covalent radii and 0.7 Å of both atoms' shortest: Co–O 6.4 per nm² at 1.98–2.00 Å, F–Hf 6.4 per nm² at 2.09–2.20 Å", "magnetism": ["bulk CoF₂ is antiferromagnetic, with 2.7 µB on Co, which came lowest from 7 collinear starts in VASP's r²SCAN before it was relaxed; longer and non-collinear orders weren't tried, and the real crystal's may differ", "in our DFT code's spheres, which differ from VASP's, its magnetic atoms nearest the interface have 2.5 µB on Co, against 2.5 µB on Co at the bare face; inside the slab they have 2.6 µB on Co", "CoF₂'s cells are counted as magnetic ones, and its slab's moments needn't cancel", "with spins started as in the bulk, the joined cell has 0.0 µB, and its parts 0.0"], "moments_of_the_structures_atoms_bohr_magnetons": [0.0, -0.0, 0.0, 0.0, -0.0, -0.0, 0.0, 0.0, -0.0, -0.0, -0.0, -0.0, -0.0, 0.0, 0.0, 0.0, 0.0, -0.0, 0.0, -0.0, 0.0, 0.0, 0.0, 0.0, 0.0, 0.0, 0.0, 0.0, 0.0, 0.0, 0.0, 0.0, 0.0, 0.0, 0.0, 0.0, 0.0, 0.0, 0.0, 0.0, 0.07, 0.06, -0.0, -0.0, 0.0, 0.0, -0.0, -0.0, -0.0, 0.0, 0.0, 0.0, -0.0, 0.0, 0.0, 0.0, -0.0, 0.0, 0.0, 0.0, 0.0, -0.0, -0.0, -0.0, 0.0, 0.0, 0.0, 0.0, 0.0, 0.0, 0.0, 0.0, 0.0, 0.0, 0.0, 0.0, 0.0, 0.0, 0.0, 0.0, 0.0, 0.0, 0.04, 0.0, -0.09, -2.54, -0.01, 0.01, 2.58, 0.02, -0.02, -2.59, -0.02, 0.02, 2.59, 0.02, -0.02, -2.59, -0.02, 0.02, 2.59, 0.02, -0.03, -2.57, -0.01, 0.01, 2.49, 0.05, -0.09, -2.54, -0.01, 0.01, 2.58, 0.02, -0.02, -2.59, -0.02, 0.02, 2.59, 0.02, -0.02, -2.59, -0.02, 0.02, 2.58, 0.02, -0.02, -2.56, -0.01, 0.01, 2.49, 0.06, -0.09, -2.54, -0.01, 0.01, 2.58, 0.02, -0.02, -2.59, -0.02, 0.02, 2.59, 0.02, -0.02, -2.59, -0.02, 0.02, 2.59, 0.02, -0.02, -2.6, -0.04, 0.03, 2.52, 0.04], "structure": {"cell_A": [[4.846, 0.0, 0.0], [0.0, 9.691, 0.0], [0.0, 0.0, 50.4]], "symbols": "O O Hf Ge O O O O Hf Ge O O O O Hf Ge O O O O Hf Ge O O O O Hf Ge O O O O Hf Ge O O O O Hf Ge O O O O Hf Ge O O O O Hf Ge O O O O Hf Ge O O O O Hf Ge O O O O Hf Ge O O O O Hf Ge O O O O Hf Ge O O F Co F F Co F F Co F F Co F F Co F F Co F F Co F F Co F F Co F F Co F F Co F F Co F F Co F F Co F F Co F F Co F F Co F F Co F F Co F F Co F F Co F F Co F F Co F F Co F", "substrate_atoms": 84, "positions_from_the_learned_potential_A": [[3.8, 3.6, 7.23], [1.05, 1.24, 7.23], [2.42, 2.42, 8.21], [0.0, 9.69, 7.95], [3.6, 0.88, 8.9], [1.24, 3.97, 8.9], [1.32, 1.58, 9.92], [3.52, 3.27, 9.92], [2.42, 9.69, 10.73], [4.85, 2.42, 10.74], [0.84, 3.73, 11.59], [4.0, 1.12, 11.59], [1.58, 1.12, 12.5], [3.26, 3.72, 12.5], [0.0, 0.0, 13.37], [2.42, 2.42, 13.37], [1.12, 3.26, 14.23], [3.72, 1.58, 14.23], [3.72, 4.01, 15.12], [1.12, 0.84, 15.12], [0.0, 2.42, 15.98], [2.42, 0.0, 15.98], [3.26, 1.3, 16.84], [1.58, 3.54, 16.84], [4.01, 3.54, 17.73], [0.84, 1.3, 17.73], [2.42, 2.42, 18.59], [0.0, 0.0, 18.59], [3.54, 0.83, 19.45], [1.29, 4.0, 19.46], [1.3, 1.59, 20.35], [3.54, 3.26, 20.36], [2.44, 0.01, 21.21], [0.01, 2.44, 21.21], [0.83, 3.73, 22.09], [4.01, 1.13, 22.05], [1.55, 1.14, 22.97], [3.25, 3.73, 23.03], [0.05, 0.01, 23.76], [2.38, 2.44, 23.87], [1.11, 3.24, 24.77], [3.57, 1.43, 24.69], [3.8, 8.45, 7.23], [1.05, 6.09, 7.23], [2.42, 7.27, 8.21], [0.0, 4.84, 7.95], [3.6, 5.72, 8.9], [1.24, 8.81, 8.9], [1.32, 6.42, 9.92], [3.52, 8.11, 9.92], [2.42, 4.84, 10.73], [4.85, 7.27, 10.74], [0.84, 8.58, 11.59], [4.0, 5.96, 11.59], [1.58, 5.97, 12.5], [3.26, 8.57, 12.5], [0.0, 4.85, 13.37], [2.42, 7.27, 13.37], [1.12, 8.11, 14.23], [3.72, 6.43, 14.23], [3.72, 8.85, 15.12], [1.12, 5.68, 15.12], [0.0, 7.27, 15.98], [2.42, 4.85, 15.98], [3.26, 6.15, 16.84], [1.58, 8.39, 16.84], [4.01, 8.39, 17.73], [0.84, 6.15, 17.73], [2.42, 7.27, 18.59], [0.0, 4.85, 18.59], [3.54, 5.68, 19.45], [1.3, 8.86, 19.45], [1.29, 6.43, 20.33], [3.55, 8.11, 20.36], [2.4, 4.84, 21.22], [0.01, 7.25, 21.21], [0.87, 8.55, 22.07], [3.98, 5.97, 22.05], [1.53, 6.0, 22.92], [3.3, 8.6, 22.99], [4.8, 4.93, 23.88], [2.44, 7.24, 23.78], [1.29, 8.21, 24.71], [3.71, 6.47, 24.64], [3.62, 8.31, 43.17], [4.16, 0.24, 42.22], [0.38, 8.33, 41.33], [2.72, 0.25, 40.84], [1.79, 8.33, 39.94], [0.87, 0.26, 39.03], [3.3, 8.33, 38.62], [4.21, 0.26, 37.71], [0.28, 8.33, 36.81], [2.71, 0.26, 36.4], [1.79, 8.33, 35.5], [0.87, 0.25, 34.6], [3.3, 8.33, 34.2], [4.21, 0.26, 33.3], [0.28, 8.33, 32.4], [2.71, 0.26, 31.99], [1.79, 8.33, 31.09], [0.89, 0.25, 30.11], [3.31, 8.3, 29.75], [4.18, 0.24, 28.84], [0.34, 8.29, 27.89], [2.97, 0.06, 27.32], [1.77, 8.48, 26.58], [0.77, 0.58, 25.67], [3.62, 1.85, 43.17], [4.16, 3.47, 42.22], [0.38, 1.87, 41.33], [2.72, 3.48, 40.84], [1.79, 1.87, 39.94], [0.87, 3.49, 39.03], [3.3, 1.87, 38.62], [4.21, 3.49, 37.71], [0.28, 1.87, 36.81], [2.71, 3.49, 36.4], [1.79, 1.87, 35.5], [0.87, 3.48, 34.6], [3.3, 1.87, 34.2], [4.21, 3.49, 33.3], [0.28, 1.87, 32.4], [2.71, 3.49, 31.99], [1.79, 1.87, 31.09], [0.88, 3.48, 30.21], [3.34, 1.81, 29.85], [4.17, 3.5, 29.0], [0.14, 1.97, 27.9], [2.65, 3.4, 27.76], [4.68, 2.34, 26.05], [3.74, 4.11, 25.6], [3.62, 5.08, 43.17], [4.16, 6.7, 42.22], [0.38, 5.1, 41.33], [2.72, 6.71, 40.84], [1.79, 5.1, 39.94], [0.87, 6.72, 39.03], [3.3, 5.1, 38.62], [4.21, 6.72, 37.71], [0.28, 5.1, 36.81], [2.71, 6.72, 36.4], [1.79, 5.1, 35.5], [0.87, 6.71, 34.6], [3.3, 5.1, 34.2], [4.21, 6.72, 33.3], [0.28, 5.1, 32.4], [2.71, 6.72, 31.99], [1.79, 5.1, 31.09], [0.88, 6.72, 30.17], [3.27, 5.17, 29.75], [4.25, 6.73, 28.81], [0.3, 5.07, 27.96], [2.73, 6.78, 27.42], [2.13, 4.96, 26.88], [1.12, 5.71, 25.46]], "relaxed_positions_A": [[3.8, 3.6, 7.23], [1.05, 1.24, 7.23], [2.42, 2.42, 8.21], [0.0, 9.69, 7.95], [3.6, 0.88, 8.9], [1.24, 3.97, 8.9], [1.32, 1.58, 9.92], [3.52, 3.27, 9.92], [2.42, 9.69, 10.73], [4.85, 2.42, 10.74], [0.84, 3.73, 11.59], [4.0, 1.12, 11.59], [1.58, 1.12, 12.5], [3.26, 3.72, 12.5], [0.0, 0.0, 13.37], [2.42, 2.42, 13.37], [1.12, 3.26, 14.23], [3.72, 1.58, 14.23], [3.72, 4.01, 15.12], [1.12, 0.84, 15.12], [0.0, 2.42, 15.98], [2.42, 0.0, 15.98], [3.26, 1.3, 16.84], [1.58, 3.54, 16.84], [4.01, 3.54, 17.73], [0.84, 1.3, 17.73], [2.42, 2.42, 18.59], [0.0, 0.0, 18.59], [3.55, 0.84, 19.45], [1.29, 4.0, 19.46], [1.3, 1.59, 20.36], [3.54, 3.26, 20.37], [2.44, 0.01, 21.21], [0.01, 2.45, 21.22], [0.83, 3.73, 22.11], [4.01, 1.14, 22.06], [1.56, 1.16, 22.98], [3.25, 3.74, 23.04], [0.05, 0.02, 23.79], [2.39, 2.45, 23.88], [1.14, 3.27, 24.82], [3.6, 1.46, 24.7], [3.8, 8.45, 7.23], [1.05, 6.09, 7.23], [2.42, 7.27, 8.21], [0.0, 4.84, 7.95], [3.6, 5.72, 8.9], [1.24, 8.81, 8.9], [1.32, 6.42, 9.92], [3.52, 8.11, 9.92], [2.42, 4.84, 10.73], [4.85, 7.27, 10.74], [0.84, 8.58, 11.59], [4.0, 5.96, 11.59], [1.58, 5.97, 12.5], [3.26, 8.57, 12.5], [0.0, 4.85, 13.37], [2.42, 7.27, 13.37], [1.12, 8.11, 14.23], [3.72, 6.43, 14.23], [3.72, 8.85, 15.12], [1.12, 5.68, 15.12], [0.0, 7.27, 15.98], [2.42, 4.85, 15.98], [3.26, 6.15, 16.84], [1.58, 8.39, 16.84], [4.01, 8.39, 17.73], [0.84, 6.15, 17.73], [2.42, 7.27, 18.59], [0.0, 4.85, 18.59], [3.54, 5.68, 19.45], [1.3, 8.86, 19.46], [1.29, 6.43, 20.34], [3.55, 8.11, 20.36], [2.4, 4.84, 21.22], [0.01, 7.26, 21.21], [0.87, 8.56, 22.07], [3.98, 5.98, 22.06], [1.52, 6.01, 22.92], [3.3, 8.61, 23.0], [4.79, 4.96, 23.88], [2.42, 7.26, 23.78], [1.27, 8.22, 24.71], [3.66, 6.46, 24.66], [3.62, 8.31, 43.13], [4.17, 0.23, 42.18], [0.38, 8.33, 41.29], [2.72, 0.25, 40.8], [1.8, 8.32, 39.9], [0.88, 0.25, 38.99], [3.3, 8.32, 38.58], [4.22, 0.25, 37.66], [0.29, 8.33, 36.77], [2.71, 0.25, 36.36], [1.8, 8.32, 35.46], [0.88, 0.24, 34.56], [3.3, 8.32, 34.15], [4.22, 0.25, 33.26], [0.29, 8.33, 32.36], [2.71, 0.25, 31.95], [1.8, 8.32, 31.05], [0.9, 0.25, 30.1], [3.31, 8.29, 29.72], [4.19, 0.22, 28.83], [0.29, 8.29, 27.88], [2.95, 0.08, 27.31], [1.76, 8.44, 26.61], [0.77, 0.57, 25.7], [3.62, 1.85, 43.13], [4.17, 3.46, 42.18], [0.38, 1.87, 41.29], [2.72, 3.48, 40.8], [1.8, 1.86, 39.9], [0.88, 3.48, 38.99], [3.3, 1.86, 38.58], [4.22, 3.48, 37.66], [0.29, 1.87, 36.77], [2.71, 3.48, 36.36], [1.8, 1.86, 35.46], [0.88, 3.47, 34.56], [3.3, 1.86, 34.15], [4.22, 3.48, 33.26], [0.29, 1.87, 32.36], [2.71, 3.48, 31.95], [1.8, 1.86, 31.05], [0.88, 3.48, 30.2], [3.36, 1.8, 29.84], [4.2, 3.48, 28.96], [0.15, 1.92, 27.91], [2.62, 3.37, 27.79], [4.71, 2.37, 26.06], [3.75, 4.12, 25.64], [3.62, 5.08, 43.13], [4.17, 6.69, 42.18], [0.38, 5.1, 41.29], [2.72, 6.71, 40.8], [1.8, 5.09, 39.9], [0.88, 6.71, 38.99], [3.3, 5.09, 38.58], [4.22, 6.71, 37.66], [0.29, 5.1, 36.77], [2.71, 6.71, 36.36], [1.8, 5.09, 35.46], [0.88, 6.7, 34.56], [3.3, 5.09, 34.15], [4.22, 6.71, 33.26], [0.29, 5.1, 32.36], [2.71, 6.71, 31.95], [1.8, 5.09, 31.05], [0.88, 6.71, 30.14], [3.31, 5.15, 29.75], [4.24, 6.69, 28.78], [0.33, 5.05, 27.96], [2.69, 6.75, 27.43], [2.18, 4.89, 26.75], [1.05, 5.74, 25.48]], "largest_force_eV_per_A": 0.048}, "notes_on_the_results": {"warnings": ["CoF₂'s d shells can be filled in several ways of nearly equal energy, and no lower one was sought, in the bulk or in a slab. Its gap and the work are less sure for that.", "The joined cell has rearranged, moving an atom of F in CoF₂ by 2.1 Å, and another search could end elsewhere.", "The crystals have begun to react or mix, and the values include that. These atoms have lost at least half of their shortest bonds to their own crystal, and are bonded to the other: 1 F of CoF₂ (from Co to Hf)."]}, "run_times": ["structure search with the learned potential PET-MAD and D3 (156 atoms): 409 s on 16 vCPUs (Intel Xeon).", "r²SCAN+rVV10 potentials and edges of a bulk crystal in our DFT code, 2 runs (6 to 12 atoms): 6 s each on 16 vCPUs (AMD EPYC).", "HSE06 band edges of a bulk crystal in our DFT code, 2 runs (6 to 12 atoms): 8 to 11 s each on 16 vCPUs (AMD EPYC).", "r²SCAN+rVV10 relaxation of a slab in our DFT code, 3 runs (72 to 156 atoms): 151 to 2,425 s each on 16 vCPUs (Intel Xeon).", "r²SCAN+rVV10 single point of a slab in our DFT code, 3 runs (72 to 156 atoms): 49 to 709 s each on 16 vCPUs (Intel Xeon)."]}